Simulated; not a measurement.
{"formula": "Sr(AsF6)2", "space_group": "I-42d", "property": "Raman spectrum", "method": {"name": "harmonic modes at Γ, from force constants, Born charges and Raman tensors by perturbation theory in r²SCAN, with Placzek's formula for a powder's areas at 532 nm and 300 K, off resonance", "program": "The DFT code, with our own scripts for the modes, their symmetries and their areas", "known_error": "In our tests on 40 insulators, half of 110 measured Raman lines were met within 1.4%, and nine in ten within 7%; the line of largest area was the one that is measured strongest in 8 of 10 crystals (whose spectra we took from memory), and no efficiency was set against a measured one."}, "notes": ["Strongest means of largest area. Widths aren't calculated, and a narrow line may stand taller.", "Only a few kinds of bond are examined in naming a mode's motion, so it may also stretch others.", "Stability away from Γ wasn't calculated.", "The remaining notes are on the crystal's structure and ground state.", "The gap of a halide in r²SCAN is typically 25 to 35% too narrow, by our tests."], "caution": "Some of these results are doubtful; see the notes after them.", "structure": {"cell": {"a": 7.994, "c": 16.248}, "sites": [["Sr", "4a", 0, 0, 0], ["As", "8c", 0, 0, 0.2202], ["F", "16e", 0.0506, 0.1398, 0.8601], ["F", "16e", 0.0553, 0.1456, 0.7087], ["F", "16e", 0.0756, 0.2075, 0.2169]], "relaxed_in": "r²SCAN", "starting_structure": "a guess, made by putting other elements into another crystal's structure, and relaxing or resizing it with learned potentials"}, "values": {"lines_allowed_by_symmetry": 54, "strongest_line_cm-1": 653, "strongest_line_percent_of_area": 47, "strongest_line_efficiency_1e-9_per_cm_per_sr": 34, "total_efficiency_1e-9_per_cm_per_sr": 71, "lines": [{"frequency_cm-1": 16, "symmetry": "E", "area_percent_of_strongest": null, "kinetic_energy_and_motion": "F 64%, As 34%; shifts AsF₆ groups"}, {"frequency_cm-1": 27, "symmetry": "E", "area_percent_of_strongest": null, "kinetic_energy_and_motion": "F 55%, As 34%; shifts AsF₆ groups"}, {"frequency_cm-1": 35, "symmetry": "E", "area_percent_of_strongest": null, "kinetic_energy_and_motion": "F 51%, Sr 24%, As 24%; shifts AsF₆ groups"}, {"frequency_cm-1": 51, "symmetry": "B1", "area_percent_of_strongest": "<1", "kinetic_energy_and_motion": "F 60%, As 24%, Sr 15%"}, {"frequency_cm-1": 58, "symmetry": "E", "area_percent_of_strongest": "<1", "kinetic_energy_and_motion": "F 86%; turns AsF₆ groups"}, {"frequency_cm-1": 65, "symmetry": "E", "area_percent_of_strongest": 1, "kinetic_energy_and_motion": "F 90%; turns AsF₆ groups"}, {"frequency_cm-1": 76, "symmetry": "A1", "area_percent_of_strongest": 7, "kinetic_energy_and_motion": "F 83%, As 17%"}, {"frequency_cm-1": 78, "symmetry": "B2", "area_percent_of_strongest": "<1", "kinetic_energy_and_motion": "F 99%; turns AsF₆ groups"}, {"frequency_cm-1": 80, "symmetry": "B1", "area_percent_of_strongest": "<1", "kinetic_energy_and_motion": "F 85%; turns AsF₆ groups"}, {"frequency_cm-1": 86, "symmetry": "A1", "area_percent_of_strongest": "<1", "kinetic_energy_and_motion": "F 78%, As 22%; shifts AsF₆ groups"}, {"frequency_cm-1": 92, "symmetry": "E", "area_percent_of_strongest": 1, "kinetic_energy_and_motion": "F 94%; turns AsF₆ groups"}, {"frequency_cm-1": 103, "symmetry": "E", "area_percent_of_strongest": "<1", "kinetic_energy_and_motion": "F 89%; turns AsF₆ groups"}, {"frequency_cm-1": 140, "symmetry": "E", "area_percent_of_strongest": 1, "kinetic_energy_and_motion": "Sr 57%, F 37%"}, {"frequency_cm-1": 153, "symmetry": "E", "area_percent_of_strongest": "<1", "kinetic_energy_and_motion": "Sr 57%, F 33%"}, {"frequency_cm-1": 159, "symmetry": "B1", "area_percent_of_strongest": "<1", "kinetic_energy_and_motion": "Sr 76%, F 20%"}, {"frequency_cm-1": 159, "symmetry": "B2", "area_percent_of_strongest": "<1", "kinetic_energy_and_motion": "Sr 77%, F 18%"}, {"frequency_cm-1": 222, "symmetry": "B1", "area_percent_of_strongest": "<1", "kinetic_energy_and_motion": "F 100%; bends AsF₆ groups"}, {"frequency_cm-1": 222, "symmetry": "B2", "area_percent_of_strongest": "<1", "kinetic_energy_and_motion": "F 100%; bends AsF₆ groups"}, {"frequency_cm-1": 224, "symmetry": "A1", "area_percent_of_strongest": "<1", "kinetic_energy_and_motion": "F 100%; bends AsF₆ groups"}, {"frequency_cm-1": 246, "symmetry": "B2", "area_percent_of_strongest": "<1", "kinetic_energy_and_motion": "F 98%; bends AsF₆ groups"}, {"frequency_cm-1": 250, "symmetry": "E", "area_percent_of_strongest": "<1", "kinetic_energy_and_motion": "F 98%; bends AsF₆ groups"}, {"frequency_cm-1": 253, "symmetry": "A1", "area_percent_of_strongest": "<1", "kinetic_energy_and_motion": "F 100%; bends AsF₆ groups"}, {"frequency_cm-1": 254, "symmetry": "B1", "area_percent_of_strongest": "<1", "kinetic_energy_and_motion": "F 96%; bends AsF₆ groups"}, {"frequency_cm-1": 257, "symmetry": "E", "area_percent_of_strongest": "<1", "kinetic_energy_and_motion": "F 96%; bends AsF₆ groups"}, {"frequency_cm-1": 345, "symmetry": "E", "area_percent_of_strongest": "<1", "kinetic_energy_and_motion": "F 100%; bends AsF₆ groups"}, {"frequency_cm-1": 350, "symmetry": "E", "area_percent_of_strongest": 10, "kinetic_energy_and_motion": "F 98%; bends AsF₆ groups"}, {"frequency_cm-1": 351, "symmetry": "B2", "area_percent_of_strongest": 6, "kinetic_energy_and_motion": "F 98%; bends AsF₆ groups"}, {"frequency_cm-1": 354, "symmetry": "A1", "area_percent_of_strongest": 1, "kinetic_energy_and_motion": "F 100%; bends AsF₆ groups"}, {"frequency_cm-1": 355, "symmetry": "B1", "area_percent_of_strongest": 5, "kinetic_energy_and_motion": "F 100%; bends AsF₆ groups"}, {"frequency_cm-1": 366, "symmetry": "B2", "area_percent_of_strongest": "<1", "kinetic_energy_and_motion": "F 76%, As 23%; bends AsF₆ groups"}, {"frequency_cm-1": 368, "symmetry": "A1", "area_percent_of_strongest": 3, "kinetic_energy_and_motion": "F 80%, As 20%; bends AsF₆ groups"}, {"frequency_cm-1": 378, "symmetry": "E", "area_percent_of_strongest": "<1", "kinetic_energy_and_motion": "F 62%, As 37%; bends AsF₆ groups"}, {"frequency_cm-1": 380, "symmetry": "B1", "area_percent_of_strongest": 1, "kinetic_energy_and_motion": "F 90%; bends AsF₆ groups"}, {"frequency_cm-1": 392, "symmetry": "E", "area_percent_of_strongest": "<1", "kinetic_energy_and_motion": "F 72%, As 27%; bends AsF₆ groups"}, {"frequency_cm-1": 396, "symmetry": "B2", "area_percent_of_strongest": "<1", "kinetic_energy_and_motion": "F 90%; bends AsF₆ groups"}, {"frequency_cm-1": 399, "symmetry": "E", "area_percent_of_strongest": "<1", "kinetic_energy_and_motion": "F 71%, As 28%; bends AsF₆ groups"}, {"frequency_cm-1": 402, "symmetry": "B1", "area_percent_of_strongest": "<1", "kinetic_energy_and_motion": "F 80%, As 20%; bends AsF₆ groups"}, {"frequency_cm-1": 403, "symmetry": "A1", "area_percent_of_strongest": 8, "kinetic_energy_and_motion": "F 89%; bends AsF₆ groups"}, {"frequency_cm-1": 404, "symmetry": "E", "area_percent_of_strongest": "<1", "kinetic_energy_and_motion": "F 70%, As 27%; bends AsF₆ groups"}, {"frequency_cm-1": 542, "symmetry": "A1", "area_percent_of_strongest": 6, "kinetic_energy_and_motion": "F 100%; stretches As–F antisymmetrically"}, {"frequency_cm-1": 542, "symmetry": "B2", "area_percent_of_strongest": 2, "kinetic_energy_and_motion": "F 99%; stretches As–F antisymmetrically"}, {"frequency_cm-1": 545, "symmetry": "B1", "area_percent_of_strongest": 11, "kinetic_energy_and_motion": "F 100%; stretches As–F antisymmetrically"}, {"frequency_cm-1": 548, "symmetry": "E", "area_percent_of_strongest": 4, "kinetic_energy_and_motion": "F 97%; stretches As–F antisymmetrically"}, {"frequency_cm-1": 554, "symmetry": "E", "area_percent_of_strongest": "<1", "kinetic_energy_and_motion": "F 96%; stretches As–F antisymmetrically"}, {"frequency_cm-1": 621, "symmetry": "E", "area_percent_of_strongest": "<1", "kinetic_energy_and_motion": "F 75%, As 25%; stretches As–F antisymmetrically"}, {"frequency_cm-1": 632, "symmetry": "E", "area_percent_of_strongest": 1, "kinetic_energy_and_motion": "F 71%, As 29%; stretches As–F antisymmetrically"}, {"frequency_cm-1": 646, "symmetry": "B2", "area_percent_of_strongest": "<1", "kinetic_energy_and_motion": "F 92%; stretches As–F"}, {"frequency_cm-1": 653, "symmetry": "B1", "area_percent_of_strongest": 1, "kinetic_energy_and_motion": "F 94%; stretches As–F"}, {"frequency_cm-1": 653, "symmetry": "A1", "area_percent_of_strongest": 100, "kinetic_energy_and_motion": "F 94%; stretches As–F"}, {"frequency_cm-1": 734, "symmetry": "B2", "area_percent_of_strongest": "<1", "kinetic_energy_and_motion": "F 80%, As 20%; stretches As–F antisymmetrically"}, {"frequency_cm-1": 737, "symmetry": "E", "area_percent_of_strongest": 2, "kinetic_energy_and_motion": "F 72%, As 28%; stretches As–F antisymmetrically"}, {"frequency_cm-1": 741, "symmetry": "A1", "area_percent_of_strongest": 28, "kinetic_energy_and_motion": "F 77%, As 23%; stretches As–F antisymmetrically"}, {"frequency_cm-1": 742, "symmetry": "E", "area_percent_of_strongest": 2, "kinetic_energy_and_motion": "F 73%, As 27%; stretches As–F antisymmetrically"}, {"frequency_cm-1": 752, "symmetry": "B1", "area_percent_of_strongest": "<1", "kinetic_energy_and_motion": "F 74%, As 25%; stretches As–F antisymmetrically"}], "optical_modes_by_where_symmetry_allows_them": {"Raman": "10A1 + 11B1", "Raman and infrared": "10B2 + 23E", "neither Raman nor infrared": "10A2"}, "mean_electronic_permittivity": 1.76}, "ground_state": {"method": "r²SCAN", "program": "dft", "energy_above_hull_meV_per_atom": 0, "magnetic_order": "none"}, "notes_on_the_results": {"notes": ["Its lines under 50 cm⁻¹ aren't counted among the strongest, in the shares or in the efficiencies. They lie close to the laser's own line, and their areas go nearly as the inverse square of an unsure frequency. As calculated, and in percent of the strongest line above 50 cm⁻¹, those areas are 20 at 16, 2 at 27 and 6 at 35 cm⁻¹.", "In the vibration at 653 cm⁻¹, with the largest move of an atom taken as 0.1 Å, the first-order changes of length include +0.01 to +0.12 Å for As–F (1.70 to 1.77 Å long, and changing most at 1.76) and −0.06 to −0.03 Å for Sr–F (2.47 to 2.57 Å long, and changing most at 2.47).", "For the three strongest lines above 50 cm⁻¹, the sites with at least 15% of the kinetic energy are: F1 (57%) and F3 (31%) in the A1 line at 653 cm⁻¹; F2 (75%) and As (23%) in the A1 line at 741 cm⁻¹; F3 (72%) and F1 (23%) in the B1 line at 545 cm⁻¹. An element's sites are numbered in the structure's order.", "The lowest frequency is too near zero to tell whether the crystal would distort, since for such a vibration a real one under 20 cm⁻¹ can't be told from an imaginary one.", "The polar mode at 16 cm⁻¹ is so soft that a small error in the forces would move it far.", "Polar modes are given at their transverse frequencies, with only the Raman area that is scattered within about 15 cm⁻¹ of those. Their longitudinal and oblique waves scatter at other frequencies, up to 765 cm⁻¹, and are left out of the lines, the total and the shares."]}, "run_times": {"this_property": ["r²SCAN DFPT Γ-point phonons, permittivity and Born charges with their ground state (30 atoms, 16 k-points): 17 min on 16 vCPUs (Intel Xeon).", "r²SCAN DFPT Raman tensors and χ⁽²⁾ with their ground state (30 atoms, 2×2×2 k-mesh, 3×3×3 k-mesh for the density and further k-points of its own for the field's response): 44 s on 16 vCPUs (AMD EPYC).", "Together these used 4.6 vCPU-hours."]}}